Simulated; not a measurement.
{"formula": "Li2UAt6", "space_group": "P-31m", "property": "effective masses", "method": {"name": "r²SCAN+rVV10 without spin–orbit coupling or phonons, as the bare bands' conductivity masses, averaged over each edge's carriers at 300 K", "program": "The DFT code and BoltzTraP2 26.3.1"}, "notes": ["A carrier's mass is the harmonic mean over directions.", "The distance to the next band is the least at one k-point, among the states within 0.1 eV of the edge.", "The masses are averaged over magnetic domains.", "The moments are held in their order, which a real crystal may have lost at 300 K. Another order, even of nearly the same energy, can halve or double a heavy mass.", "In reality an actinide's 5f bands are much changed by spin–orbit coupling and by correlation, which are left out, so the figures for any edge that is made of them are only a rough guide.", "The remaining notes are on the crystal's structure and ground state.", "Nearly all the compounds of At from which the hull is built are copies of like elements' compounds, so a missing competing phase is likelier than usual.", "Spin–orbit coupling, left out unless a result names it, is strong in At. In our r²SCAN tests it raised four astatides' formation energies by 0.2 eV per At atom, lowered KAtF₄'s by as much, and narrowed the astatides' gaps by up to 0.9 eV.", "A partly filled 5f shell has several states in r²SCAN, and a calculation can end in one that is up to 0.1 eV per atom above the lowest, with another gap and another ranking of the magnetic orders.", "The ground state's moments on uranium are the spins alone, without the orbital moments that spin–orbit coupling brings. The real moments on uranium, and their order, may be quite different, or they may vanish.", "The ground state's band edges weren't searched for again with spin–orbit coupling, so its gap with that may be too wide. The ground state's two gaps alone don't show whether spin–orbit coupling has inverted the bands.", "With moments on an open 5f shell, the gap in r²SCAN+rVV10 was typically one to two thirds of HSE06's in our tests, both without spin–orbit coupling, which may narrow them.", "With spin–orbit coupling a gap in r²SCAN+rVV10 is usually too narrow, unless the bands are inverted, so it needn't be nearer the real one than the gap without.", "r²SCAN+rVV10 can choose the wrong magnetic order, or give one to a crystal that really has none."], "caution": "Some of these results are doubtful; see the notes after them.", "structure": {"cell": {"a": 7.511, "c": 7.163}, "sites": [["Li", "2c", "1/3", "2/3", 0], ["U", "1a", 0, 0, 0], ["At", "6k", 0.335, 0, 0.255]], "relaxed_in": "r²SCAN+rVV10", "starting_structure": "a guess, made by putting other elements into another crystal's structure, with its cell estimated from like compounds, by learned potentials and a fit to DFT's volumes"}, "values": {"electron_mass_mₑ": 9.2, "electron_masses_by_direction_mₑ": {"in the ab plane": 7.5, "along c": 16}, "electron_density_of_states_mass_mₑ": 9.4, "effective_density_of_conduction_states_at_300_K_per_cm3": 7.2e+20, "distance_to_the_next_conduction_band_of_its_spin_eV": 0.0, "hole_mass_mₑ": 4.5, "hole_masses_by_direction_mₑ": {"in the ab plane": 6.8, "along c": 2.7}, "hole_density_of_states_mass_mₑ": 4.2, "effective_density_of_valence_states_at_300_K_per_cm3": 2.2e+20, "distance_to_the_next_valence_band_of_its_spin_eV": 0.0}, "ground_state": {"method": "r²SCAN+rVV10", "program": "dft", "energy_above_hull_meV_per_atom": 0, "magnetic_order": "antiferromagnetic"}, "notes_on_the_results": {"notes": ["Spin–orbit coupling, which is left out, takes much of r²SCAN+rVV10's gap, so the real masses may be far from these, and even several times lighter.", "HSE06 puts a band edge in another valley, so the masses may differ from these.", "The gap of these bands, 0.87 eV, is well under HSE06's, 2.19, so their edges may be other states than the real ones, or have other shapes.", "The magnetic cell is twice as large as the crystal's primitive cell. That folds the bands, so the next band can be the same one, brought from another wavevector.", "The remaining notes are on the crystal's structure and ground state.", "The spins lie 7.2 Å or more apart and hardly couple, so they would be paramagnetic at all but the lowest temperatures."], "on_the_method": {"known_error": "We have no test on magnets or on bands as narrow as its electrons' and holes', whose masses depend strongly on the functional, and whose real carriers often hop as small polarons."}}, "run_times": {"this_property": ["r²SCAN+rVV10 single point with band energies, 5 runs (18 atoms, 96 k-points, spin-polarised): from 2.4 min (bands at 135 k-points) to 12 min (bands at 320 k-points) on 16 vCPUs, summing to 31 min.", "BoltzTraP2, band interpolation and Boltzmann transport (18 atoms, 12 bands, 338 irreducible k-points): 4 s on 4 vCPUs (Intel Xeon).", "Together these used 8.3 vCPU-hours."]}}